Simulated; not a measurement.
{"series": "Adsorption of compounds of Al on α-cristobalite SiO₂(101) with 4.9 Si–CH₃ per nm²", "what_changes": "the ligands", "about": "These values are gathered from the members' own records, and the series may have further members that aren't given here. A pair of members is compared in the methods that have both. The methods disagree on it if two put it in opposite orders, each by more than any stated margin, and it's otherwise too close to tell if one is within that margin. Signs are counted likewise. A percentage is null where the mean size is within the margin. Agreement between methods doesn't show that they're right.", "quantities": [{"quantity": "adsorption energy, in eV", "methods_and_checks": ["Plane-wave PAW DFT, with one adsorbate in a periodic slab's cell. A learned potential proposed the poses, r²SCAN+rVV10 relaxed the best, and the other functionals took its lowest structure, which they relaxed again on metals and left as it was elsewhere, so another form may be lower in them. Each value is for the lowest structure found in which the adsorbate stays whole, counted from the clean slab and the free adsorbate, and is negative for binding. A member that reacted in every start, or in effect in its lowest structure, is missing. Reactions weren't searched for and no barrier was calculated, so a member with no remark on a lower product may be only metastable too. Members can also differ in their cell, as each one's coverage shows, and unlike surfaces in their slab's thickness and in how fully they're ended."], "members": [{"member": "AlCl3", "note": "0.6 per nm²; Al bonded to the surface's O at 1.93 Å; counted from the monomer, though its vapour can be largely dimers; its class is unchecked against measurements", "r²SCAN+rVV10": -0.82, "rev-vdW-DF2": -0.63, "RPBE-D3": -0.6, "HSE06-D3": -0.9, "ωB97M-V": -0.91}, {"member": "AlMe2Cl", "note": "0.6 per nm²; Al bonded to the surface's O at 2.08 Å; counted from the monomer, though its vapour can be largely dimers; its class is unchecked against measurements", "r²SCAN+rVV10": -0.45, "rev-vdW-DF2": -0.27, "RPBE-D3": -0.26, "HSE06-D3": -0.47, "ωB97M-V": -0.53}, {"member": "AlMe3", "note": "0.6 per nm²; no bond to the surface; counted from the monomer, though its vapour can be largely dimers; its class is unchecked against measurements", "r²SCAN+rVV10": -0.42, "rev-vdW-DF2": -0.36, "RPBE-D3": -0.41, "HSE06-D3": -0.48, "ωB97M-V": -0.45}, {"member": "AlMe2(OiPr)", "note": "0.6 per nm²; no bond to the surface; counted from the monomer, though its vapour can be largely dimers; its class is unchecked against measurements", "r²SCAN+rVV10": -0.5, "rev-vdW-DF2": -0.44, "RPBE-D3": -0.52, "HSE06-D3": -0.58, "ωB97M-V": -0.55}, {"member": "AlEt3", "note": "0.6 per nm²; no bond to the surface; counted from the monomer, though its vapour can be largely dimers; its class is unchecked against measurements", "r²SCAN+rVV10": -0.59, "rev-vdW-DF2": -0.54, "RPBE-D3": -0.61, "HSE06-D3": -0.68, "ωB97M-V": -0.66}], "agreement": {"margin": 0.05, "all methods": {"on_each_member's_sign": {"agree": 5, "disagree": 0}, "on_each_pair's_order": {"agree": 7, "disagree": 1, "too_close_to_tell": 2}}, "rev-vdW-DF2 against r²SCAN+rVV10": {"on_each_member's_sign": {"agree": 5, "disagree": 0}, "on_each_pair's_order": {"agree": 8, "disagree": 0, "too_close_to_tell": 2}, "mean_difference": 0.108, "mean_absolute_difference_as_percent_of_the_mean_size": 19.4, "mean_absolute_difference_in_changes_between_members_as_percent_of_their_mean_size": 42.6}, "RPBE-D3 against r²SCAN+rVV10": {"on_each_member's_sign": {"agree": 5, "disagree": 0}, "on_each_pair's_order": {"agree": 7, "disagree": 0, "too_close_to_tell": 3}, "mean_difference": 0.076, "mean_absolute_difference_as_percent_of_the_mean_size": 16.5, "mean_absolute_difference_in_changes_between_members_as_percent_of_their_mean_size": 73.4}, "HSE06-D3 against r²SCAN+rVV10": {"on_each_member's_sign": {"agree": 5, "disagree": 0}, "on_each_pair's_order": {"agree": 8, "disagree": 0, "too_close_to_tell": 2}, "mean_difference": -0.066, "mean_absolute_difference_as_percent_of_the_mean_size": 11.9, "mean_absolute_difference_in_changes_between_members_as_percent_of_their_mean_size": 17.0}, "ωB97M-V against r²SCAN+rVV10": {"on_each_member's_sign": {"agree": 5, "disagree": 0}, "on_each_pair's_order": {"agree": 8, "disagree": 0, "too_close_to_tell": 2}, "mean_difference": -0.064, "mean_absolute_difference_as_percent_of_the_mean_size": 11.5, "mean_absolute_difference_in_changes_between_members_as_percent_of_their_mean_size": 16.0}}}]}